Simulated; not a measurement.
{"material": "amorphous Si₄₆Al₄₁Y₁₃ oxide", "family": "silicate, aluminate and oxynitride glasses", "design": {"Al": 41, "Mg": 0, "Sr": 0, "La": 0, "Y": 13, "Sc": 0, "Ta": 0, "Ti": 0, "nitrogen": 0}, "nominal_atomic_percent": {"Si": 16.85, "Al": 15.02, "Y": 4.76, "O": 63.37}, "method": "One small cell of this glass, which a learned potential quenched from the melt. r²SCAN in the DFT code relaxed the atoms without spin, in a cell whose volume the potential had set, and HSE06 was run on the result. A gap lies between a cell's highest filled and lowest empty levels at Γ, so tail and defect states count. The formation energy is from the elements' crystals and O₂ and N₂ molecules, with no correction. The quench is many orders of magnitude faster than any real melt's, and the glass has no hydrogen or pores, so a deposited film may be denser or lighter. This composition may crystallise or unmix when it is really melted.", "check_against_measurements": "None of these values has been checked against measurements.", "atoms_in_the_cell": {"Al": 12, "O": 50, "Si": 13, "Y": 4}, "shows_crystalline_order": false, "formation_energy_ev_per_atom": -3.106, "r2scan_gap_ev": 4.759, "hse06_gap_ev": 5.813, "relaxation": {"converged": true, "steps": 11, "energy_change_ev": -0.099, "largest_force_left_ev_per_angstrom": 0.035}, "structure_from_the_learned_potential": {"cubic_cell_side_angstrom": 10.236, "positions_angstrom": {"Al": [[1.838, 0.43, 2.568], [8.437, 8.169, 0.015], [5.745, 1.421, 0.1], [2.397, 4.45, 8.968], [5.404, 0.796, 7.437], [4.346, 3.187, 6.116], [7.037, 3.253, 7.991], [0.288, 10.019, 7.326], [7.957, 5.042, 3.977], [5.053, 5.23, 7.674], [2.881, 0.094, 5.509], [2.835, 1.088, 8.489]], "O": [[1.554, 7.645, 0.018], [5.556, 9.367, 7.641], [5.488, 2.583, 4.556], [3.951, 5.718, 3.09], [4.065, 1.407, 6.462], [8.883, 4.86, 2.588], [9.402, 6.998, 9.34], [9.623, 1.031, 8.111], [1.903, 0.474, 7.054], [0.199, 10.084, 2.594], [2.653, 9.2, 1.918], [6.485, 5.882, 3.826], [9.844, 2.014, 0.244], [1.511, 4.365, 3.228], [0.75, 7.443, 3.221], [8.918, 5.632, 5.423], [8.613, 9.883, 10.044], [4.197, 8.888, 5.45], [0.491, 3.8, 5.727], [3.064, 3.671, 5.043], [3.704, 4.829, 10.128], [2.792, 1.03, 3.926], [5.182, 2.876, 0.978], [4.144, 8.226, 0.035], [8.615, 3.831, 7.523], [1.879, 6.099, 5.226], [1.406, 5.8, 8.377], [3.574, 4.238, 7.565], [5.883, 4.005, 6.705], [1.713, 9.018, 5.019], [9.22, 7.823, 1.534], [8.069, 3.339, 4.978], [5.298, 7.816, 2.338], [5.873, 5.38, 1.308], [5.179, 6.817, 6.997], [2.021, 2.551, 9.124], [0.708, 8.293, 7.713], [7.329, 1.918, 9.417], [9.263, 9.5, 6.172], [1.96, 1.93, 1.553], [4.64, 1.367, 8.93], [6.753, 7.875, 0.114], [2.343, 10.114, 9.662], [7.527, 0.699, 4.603], [6.062, 4.416, 9.096], [5.678, 10.189, 1.011], [6.82, 8.506, 5.598], [1.133, 4.224, 0.331], [8.767, 8.562, 3.966], [6.795, 1.741, 6.812]], "Si": [[0.712, 7.145, 8.895], [5.186, 4.378, 0.271], [5.412, 8.316, 6.432], [8.863, 1.118, 9.508], [8.024, 9.462, 5.123], [5.529, 8.574, 0.848], [2.673, 8.827, 0.308], [5.446, 6.182, 2.652], [9.886, 8.597, 2.757], [6.905, 2.11, 5.159], [9.176, 4.132, 6.07], [1.689, 4.54, 4.837], [1.113, 2.603, 0.308]], "Y": [[3.005, 7.675, 3.808], [0.22, 7.495, 5.567], [3.498, 3.098, 2.965], [0.283, 5.677, 1.755]]}}, "structure_relaxed_by_dft": {"cubic_cell_side_angstrom": 10.236, "positions_angstrom": {"Al": [[1.815, 0.429, 2.556], [8.427, 8.15, 0.021], [5.769, 1.424, 0.148], [2.413, 4.465, 8.997], [5.432, 0.804, 7.482], [4.345, 3.198, 6.15], [7.047, 3.263, 8.006], [0.251, 10.022, 7.328], [7.93, 5.069, 4.002], [5.078, 5.253, 7.67], [2.828, 0.071, 5.495], [2.873, 1.122, 8.388]], "O": [[1.56, 7.722, 10.227], [5.541, 9.368, 7.629], [5.471, 2.552, 4.61], [3.952, 5.672, 3.056], [4.014, 1.433, 6.596], [8.833, 4.837, 2.606], [9.426, 6.983, 9.373], [9.615, 1.045, 8.115], [1.858, 0.464, 7.003], [0.189, 10.054, 2.542], [2.659, 9.226, 1.892], [6.444, 5.879, 3.861], [9.886, 1.98, 0.253], [1.498, 4.326, 3.243], [0.74, 7.396, 3.178], [8.917, 5.62, 5.429], [8.627, 9.864, 10.049], [4.168, 8.895, 5.439], [0.491, 3.806, 5.749], [3.069, 3.683, 5.052], [3.728, 4.836, 10.158], [2.761, 1.036, 3.928], [5.203, 2.888, 1.005], [4.159, 8.251, 0.012], [8.63, 3.837, 7.535], [1.866, 6.095, 5.221], [1.427, 5.821, 8.403], [3.59, 4.275, 7.578], [5.896, 4.01, 6.715], [1.686, 9.001, 4.966], [9.165, 7.773, 1.557], [8.055, 3.336, 4.988], [5.286, 7.791, 2.329], [5.937, 5.372, 1.321], [5.181, 6.83, 6.967], [2.045, 2.562, 9.089], [0.684, 8.296, 7.701], [7.355, 1.917, 9.443], [9.224, 9.496, 6.19], [1.989, 1.921, 1.529], [4.7, 1.387, 8.969], [6.738, 7.86, 0.088], [2.398, 10.156, 9.596], [7.529, 0.699, 4.599], [6.073, 4.435, 9.099], [5.716, 10.177, 1.029], [6.798, 8.517, 5.561], [1.151, 4.208, 0.331], [8.803, 8.551, 3.983], [6.809, 1.737, 6.83]], "Si": [[0.724, 7.172, 8.9], [5.215, 4.382, 0.284], [5.396, 8.331, 6.41], [8.882, 1.104, 9.528], [8.024, 9.458, 5.109], [5.532, 8.568, 0.842], [2.695, 8.878, 0.274], [5.442, 6.161, 2.646], [9.885, 8.569, 2.735], [6.91, 2.098, 5.178], [9.174, 4.126, 6.076], [1.683, 4.535, 4.845], [1.145, 2.591, 0.276]], "Y": [[2.987, 7.655, 3.771], [0.216, 7.511, 5.557], [3.452, 3.123, 2.955], [0.203, 5.657, 1.728]]}}, "run_times": ["a learned potential's quench at 7 K/ps in LAMMPS, 4 melts to a run, 4 runs (396 to 404 atoms): 4,110 to 4,287 s each on 4 vCPUs (AMD EPYC).", "a learned potential's quench of 6 small cells in LAMMPS (79 atoms): 180 s on 4 vCPUs (AMD EPYC).", "r²SCAN relaxation, 6 runs (79 to 82 atoms): 25 to 108 s each on 16 vCPUs (AMD EPYC, Intel Xeon).", "r²SCAN single point, 6 runs (79 to 82 atoms): 5 to 15 s each on 16 vCPUs (AMD EPYC, Intel Xeon).", "HSE06 single point, 6 runs (79 to 82 atoms): 11 to 28 s each on 16 vCPUs (AMD EPYC, Intel Xeon)."]}